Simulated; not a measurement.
{"material": "I4/mcm AgAuF₄(112) on R-3m KErTe₂(0001)", "family": "junctions of semiconductors and insulators", "design": {"substrate": "KErTe2", "film": "AgAuF4", "fit": 1}, "method": "One abrupt interface between two stoichiometric slabs in vacuum, at 0 K, with the film strained to the substrate. Indices are on the axes of each space group's standard setting. Each crystal was relaxed beforehand in r²SCAN+rVV10 in VASP. The learned potential PET-MAD ranked its faces and endings, and with D3 chose the arrangement, and but for magnetic metals and some other magnets set the film's thinning and inner displacements and each slab's far face, which DFT holds as they are. r²SCAN+rVV10 in our DFT code (PAW, 480 eV, dipole correction) relaxed up to 6 Å on each side of the interface, and the same atoms of each slab alone, for up to three pairs of endings. The values are those of the pair with the highest work of separation less the cost of its two cuts, which is the potential's less what the bare slabs gain in DFT. Band edges are those of the unstrained bulk crystals in HSE06, plus any spin–orbit shift from r²SCAN in VASP, lined up by the atoms' potentials in each slab's middle, and followed to the interface along any field there.", "check_against_measurements": {"summary": "The valence offsets were compared with published measurements on 103 pairs, whatever face was measured, and the conduction offsets on 40, many of them derived from measured gaps. They were 0.91 and 0.93 eV off (root mean square). Half of the valence offsets were within 0.38 eV, but 19 missed by over 1 eV, and the worst by 3.9 eV. Sorted afterwards, those with a face that is said to be made neutral by a partly filled plane, or with a warning of a field, did no better than predicting no change, and those with a gap of over 6 eV were about 1.2 eV off. The work and the dipole are unchecked. About a fifth of the library was added after this comparison: most of its magnets, ordered alloys and semimetals, every crystal of over 24 atoms, and those with Pr, Nd or a noble gas.", "properties": {"valence offset": {"bar": "missed, with a mean error in a change of 0.92 eV, against a bar of 0.35 and 1.76 for predicting no change", "least_change_taken_as_resolved": "0.95 eV"}, "conduction offset": {"bar": "missed, with a mean error in a change of 0.70 eV, against a bar of 0.35 and 1.42 for predicting no change", "least_change_taken_as_resolved": "0.95 eV"}}}, "known_limit": "Where our DFT code holds a lanthanide's 4f shell in the core, it uses pslibrary's PAW files with an added f projector. That projector was set by agreement with VASP, so a repeat in VASP isn't wholly independent. Our DFT code often warns that a k-mesh, which is shifted off Γ, lacks the crystal's symmetry. For 107 bulk crystals with that warning, the HSE06 gaps were within 0.1 eV of VASP's. Its effect on the slabs is untested.", "warnings": ["The 4f electrons of Er are held in the core, as for a trivalent atom, by pslibrary's PAW files with an added f projector that was set by agreement with VASP.", "Nothing tests how far the two crystals would react in time, or whether this interface could be grown. Other faces, endings or oxygen contents can give very different values."], "caution": "Some of these results are doubtful; see the notes after them.", "substrate": {"formula": "KErTe2", "space_group": "R-3m", "lattice_lengths_A": [4.428, 4.428, 24.321], "face": "(0001)", "cells_in_the_ending": 2, "outer_planes_before_relaxing": "K, Te₂ at 2.4 Å", "on_the_relaxed_bare_face": "each element's outermost atom lies at a depth of 0.0 Å for K, 2.1 Å for Te and 3.8 Å for Er", "hse06_gap_eV": 1.65, "r2scan_rvv10_gap_without_spin_orbit_coupling_eV": 1.6, "spin_orbit_coupling_included": true, "bare_ionisation_energy_eV": 1.64, "bare_electron_affinity_eV": -0.0}, "film": {"formula": "AgAuF4", "space_group": "I4/mcm", "lattice_lengths_A": [5.623, 5.623, 10.803], "face": "(112)", "cells_in_the_ending": 1, "outer_planes_before_relaxing": "F, F₂ at 1.1 Å, Ag₂Au₂F at 1.9 Å, F at 2.2 Å", "on_the_relaxed_bare_face": "each element's outermost atom lies at a depth of 0.0 Å for F, 1.9 Å for Au and 2.0 Å for Ag", "note": "The lattice lengths are the unstrained crystal's, and the bare levels the strained film's.", "hse06_gap_eV": 2.3, "r2scan_rvv10_gap_without_spin_orbit_coupling_eV": 1.03, "spin_orbit_coupling_included": true, "bare_ionisation_energy_eV": 8.26, "bare_electron_affinity_eV": 5.96}, "fit": "2 cells of AgAuF₄(112) on 6 of KErTe₂(0001), with [1-10] along [1-100], in 101.9 Å² and 240 atoms; the film is strained by −1.0% and −3.5% in the plane and +3.0% along its normal", "values": {"valence_offset_eV": -2.09, "conduction_offset_eV": -1.44, "work_of_separation_J_per_m2": 0.63, "shortest_distance_across_A": 2.5, "interface_dipole_eV": 4.53, "alignment": "staggered (type II), with the lower conduction edge in AgAuF₄ and the higher valence edge in KErTe₂"}, "standard_errors": {"valence_offset_eV": 0.2, "conduction_offset_eV": 0.2, "interface_dipole_eV": 0.2}, "definitions": {"valence_offset_eV": "The film's valence edge less the substrate's.", "conduction_offset_eV": "The film's conduction edge less the substrate's.", "work_of_separation_J_per_m2": "The energy to part the interface into two relaxed slabs, with the film still strained.", "shortest_distance_across_A": "The shortest distance between an atom of the substrate and one of the film.", "interface_dipole_eV": "How far joining raises the film's levels against the substrate's, from where a common vacuum level puts them.", "standard_errors": "Rough allowances for tied endings, a field in a slab, charge in r²SCAN's bands or a semimetal's gap on the k-mesh. They aren't statistical, and leave out the method's own error."}, "search": ["the learned potential PET-MAD, with D3's dispersion, relaxed 32 placings, and has a work of separation of 0.90 J/m² for this one", "KErTe₂(0001) is made neutral by a partly filled outer plane, and ends, before relaxing and in 2 cells of its face, in K, Te₂ at 2.4 Å", "AgAuF₄ ends, before relaxing and in one cell of its face, in F, F₂ at 1.1 Å, Ag₂Au₂F at 1.9 Å, F at 2.2 Å", "the potential has no spin, and was given Y in place of Er"], "other_endings": [], "bonding": "shortest distance across 2.50 Å (F–K, the film's atom first); contacts within 1.17 times their covalent radii and 0.7 Å of both atoms' shortest: F–K 7.9 per nm² at 2.50–3.02 Å", "structure": {"cell_A": [[-6.643, -3.835, 0.0], [6.643, -11.506, 0.0], [0.0, 0.0, 64.0]], "symbols": "K Te Te Er Er Te Te K K Te Te Er Er Te Te K K Te Te Er Er Te Te K K Te Te Er Er Te Te K K Te Te Er Er Te Te K K Te Te Er Er Te Te K K Te Te Er Er Te Te K K Te Te Er Er Te Te K K Te Te Er Er Te Te K F F F F Ag Ag Au Au F F F F F F F F Ag Ag Au Au F F F F F F F F Ag Ag Au Au F F F F F F F F Ag Ag Au Au F F F F F F F F Ag Ag Au Au F F F F F F F F Ag Ag Au Au F F F F F F F F Ag Ag Au Au F F F F F F F F Ag Ag Au Au F F F F F F F F Ag Ag Au Au F F F F F F F F Ag Ag Au Au F F F F F F F F Ag Ag Au Au F F F F F F F F Ag Ag Au Au F F F F F F F F Ag Ag Au Au F F F F F F F F Ag Ag Au Au F F F F", "substrate_atoms": 72, "positions_from_the_learned_potential_A": [[-0.01, -7.68, 7.56], [-2.25, -8.97, 9.56], [2.25, -8.93, 9.56], [2.23, -6.39, 11.31], [-0.02, -10.24, 11.29], [0.0, -7.67, 13.03], [-2.21, -11.51, 13.03], [2.21, -8.95, 15.38], [-2.21, -8.95, 15.38], [-0.0, -10.23, 17.73], [2.21, -6.39, 17.73], [4.43, -7.67, 19.43], [-0.0, -7.67, 19.43], [2.21, -8.95, 21.13], [-2.21, -8.95, 21.13], [2.21, -6.39, 23.49], [-0.0, -10.23, 23.49], [-0.0, -7.67, 25.84], [4.43, -7.67, 25.84], [-2.23, -8.93, 27.63], [2.23, -8.94, 27.63], [2.23, -6.38, 29.31], [-0.01, -10.24, 29.26], [0.1, -7.8, 31.67], [-2.23, -3.85, 7.56], [-4.46, -5.13, 9.56], [0.04, -5.1, 9.56], [0.01, -2.55, 11.31], [-2.23, -6.4, 11.29], [-2.21, -3.84, 13.03], [-4.43, -7.67, 13.03], [-0.0, -5.11, 15.38], [-4.43, -5.11, 15.38], [-2.21, -6.39, 17.73], [-0.0, -2.56, 17.73], [2.21, -3.84, 19.43], [-2.21, -3.84, 19.43], [0.0, -5.11, 21.13], [-4.43, -5.11, 21.13], [-0.0, -2.56, 23.49], [-2.21, -6.39, 23.49], [-2.21, -3.84, 25.84], [2.21, -3.84, 25.84], [-4.43, -5.13, 27.64], [0.0, -5.11, 27.65], [0.01, -2.55, 29.32], [-2.23, -6.39, 29.33], [-2.28, -3.65, 31.9], [2.2, -11.52, 7.56], [-0.03, -12.81, 9.56], [-2.18, -1.26, 9.56], [4.44, -10.22, 11.31], [-4.45, -2.57, 11.29], [2.21, -11.51, 13.03], [0.0, -15.34, 13.03], [4.43, -12.78, 15.38], [-0.0, -12.78, 15.38], [2.21, -14.06, 17.73], [4.43, -10.23, 17.73], [6.64, -11.51, 19.43], [2.21, -11.51, 19.43], [4.43, -12.78, 21.13], [0.0, -12.78, 21.13], [4.43, -10.23, 23.49], [2.21, -14.06, 23.49], [2.21, -11.51, 25.84], [6.64, -11.51, 25.84], [-0.01, -12.8, 27.57], [-2.2, -1.28, 27.64], [4.43, -10.22, 29.3], [2.2, -14.06, 29.29], [0.08, -12.67, 31.58], [-1.19, -5.55, 56.44], [-2.89, -7.61, 55.29], [1.44, -5.13, 55.27], [-2.32, -3.59, 54.95], [-1.36, -1.47, 54.42], [-4.66, -3.37, 54.46], [-1.36, -5.26, 54.57], [-4.63, -7.27, 54.54], [2.91, -12.66, 54.16], [0.26, -3.06, 53.78], [-4.08, -5.56, 53.8], [-0.02, -15.27, 53.09], [-1.53, -4.97, 52.61], [-1.77, -1.86, 51.99], [-4.12, -3.17, 52.04], [-4.45, -7.58, 51.52], [-3.46, -5.38, 51.22], [-0.19, -3.53, 51.22], [-0.17, -15.0, 51.16], [3.14, -13.07, 51.15], [-5.84, -5.15, 50.83], [-1.89, -7.0, 50.31], [0.44, -5.73, 50.23], [-2.18, -3.82, 49.82], [-0.3, -14.75, 49.21], [-3.91, -5.82, 48.72], [0.41, -3.25, 48.81], [-3.37, -1.97, 48.2], [1.03, -5.49, 47.87], [-2.35, -7.43, 47.86], [-2.32, -3.58, 47.86], [-5.64, -5.5, 47.86], [-1.27, -5.2, 47.54], [-0.73, -1.35, 47.01], [-5.04, -3.91, 46.93], [-4.34, -7.76, 46.52], [-2.45, -3.35, 45.91], [0.58, -5.92, 45.42], [-1.75, -7.19, 45.51], [1.12, -2.07, 44.9], [-4.44, -3.68, 44.57], [-1.18, -1.78, 44.57], [-4.47, -7.52, 44.57], [-1.15, -5.61, 44.56], [-0.11, -14.89, 44.24], [-2.88, -5.29, 43.71], [-0.55, -4.02, 43.63], [-3.17, -2.11, 43.22], [-4.61, -7.29, 42.62], [-4.9, -4.11, 42.12], [-0.58, -1.54, 42.21], [-1.03, -6.01, 41.6], [0.04, -3.78, 41.27], [-3.34, -5.72, 41.27], [3.34, -13.38, 41.27], [0.02, -15.3, 41.27], [-2.26, -3.49, 40.94], [1.61, -5.39, 40.42], [-2.7, -7.96, 40.33], [-5.32, -6.05, 39.92], [3.2, -13.15, 39.32], [-0.41, -4.2, 38.82], [-2.75, -5.53, 38.83], [-6.4, -4.18, 38.21], [-2.1, -7.7, 37.99], [1.14, -5.83, 38.0], [-5.43, -5.87, 37.96], [-2.13, -3.9, 37.97], [-4.46, -7.55, 37.64], [-3.86, -3.61, 37.1], [-1.52, -2.26, 37.1], [-0.88, -6.16, 36.48], [-5.5, -5.71, 35.98], [-2.42, -8.21, 33.34], [1.91, -5.72, 33.54], [-1.93, -4.21, 34.72], [-0.92, -2.03, 34.81], [-4.35, -4.01, 34.82], [-0.93, -5.9, 34.53], [-4.3, -7.65, 33.34], [3.31, -13.38, 33.97], [0.45, -3.29, 33.38], [-3.85, -5.74, 33.21], [-0.95, -5.69, 32.58], [2.13, -11.3, 56.44], [0.43, -13.37, 55.29], [4.76, -10.88, 55.27], [1.0, -9.35, 54.95], [1.96, -7.22, 54.42], [-1.34, -9.12, 54.46], [1.96, -11.01, 54.57], [-1.31, -13.02, 54.54], [-0.41, -6.91, 54.16], [3.58, -8.82, 53.78], [-0.76, -11.31, 53.8], [-3.34, -9.52, 53.09], [1.8, -10.73, 52.61], [1.55, -7.61, 51.99], [-0.8, -8.93, 52.04], [-1.13, -13.33, 51.52], [-0.14, -11.13, 51.22], [3.13, -9.29, 51.22], [-3.49, -9.24, 51.16], [-0.18, -7.31, 51.15], [-2.52, -10.91, 50.83], [1.43, -12.75, 50.31], [3.76, -11.48, 50.23], [1.14, -9.57, 49.82], [-3.62, -9.0, 49.21], [-0.59, -11.57, 48.72], [3.73, -9.0, 48.81], [-0.04, -7.72, 48.2], [4.35, -11.24, 47.87], [0.97, -13.18, 47.86], [1.0, -9.34, 47.86], [-2.32, -11.26, 47.86], [2.05, -10.95, 47.54], [2.6, -7.1, 47.01], [-1.72, -9.67, 46.93], [-1.02, -13.51, 46.52], [0.87, -9.1, 45.91], [3.9, -11.68, 45.42], [1.58, -12.94, 45.51], [4.44, -7.82, 44.9], [-1.12, -9.43, 44.57], [2.14, -7.53, 44.57], [-1.15, -13.27, 44.57], [2.17, -11.36, 44.56], [-3.43, -9.14, 44.24], [0.44, -11.04, 43.71], [2.77, -9.77, 43.63], [0.15, -7.86, 43.22], [-1.29, -13.04, 42.62], [-1.58, -9.86, 42.12], [2.74, -7.29, 42.21], [2.29, -11.76, 41.6], [3.37, -9.54, 41.27], [-0.01, -11.47, 41.27], [0.01, -7.63, 41.27], [-3.3, -9.55, 41.27], [1.06, -9.24, 40.94], [4.93, -11.14, 40.42], [0.62, -13.71, 40.33], [-2.0, -11.8, 39.92], [-0.12, -7.39, 39.32], [2.9, -9.93, 38.76], [0.57, -11.26, 38.77], [-3.12, -9.88, 38.29], [1.22, -13.44, 37.93], [4.47, -11.57, 37.96], [-2.15, -11.55, 37.98], [1.17, -9.63, 37.91], [-1.19, -13.22, 37.59], [-0.57, -9.31, 37.06], [1.76, -7.96, 37.05], [2.56, -11.99, 36.35], [-2.32, -11.25, 36.02], [0.7, -13.86, 35.39], [5.04, -11.39, 35.35], [1.38, -10.02, 34.82], [2.38, -7.74, 34.72], [-1.12, -9.64, 34.76], [2.34, -11.69, 34.41], [5.58, -9.66, 34.64], [0.07, -7.61, 34.32], [3.86, -9.33, 33.8], [-0.53, -11.78, 33.88], [2.09, -11.4, 32.5]], "relaxed_positions_A": [[-0.01, -7.68, 7.56], [-2.25, -8.97, 9.56], [2.25, -8.93, 9.56], [2.23, -6.39, 11.31], [-0.02, -10.24, 11.29], [0.0, -7.67, 13.03], [-2.21, -11.51, 13.03], [2.21, -8.95, 15.38], [-2.21, -8.95, 15.38], [0.0, -10.23, 17.73], [2.21, -6.39, 17.73], [4.43, -7.67, 19.43], [0.0, -7.67, 19.43], [2.21, -8.95, 21.13], [-2.21, -8.95, 21.13], [2.21, -6.39, 23.49], [0.0, -10.23, 23.49], [0.0, -7.67, 25.84], [4.43, -7.67, 25.84], [-2.23, -8.94, 27.59], [2.23, -8.93, 27.59], [2.24, -6.38, 29.27], [0.0, -10.23, 29.2], [0.09, -7.8, 31.69], [-2.23, -3.85, 7.56], [-4.46, -5.13, 9.56], [0.04, -5.1, 9.56], [0.01, -2.55, 11.31], [-2.23, -6.4, 11.29], [-2.21, -3.84, 13.03], [-4.43, -7.67, 13.03], [0.0, -5.11, 15.38], [-4.43, -5.11, 15.38], [-2.21, -6.39, 17.73], [0.0, -2.56, 17.73], [2.21, -3.84, 19.43], [-2.21, -3.84, 19.43], [0.0, -5.11, 21.13], [-4.43, -5.11, 21.13], [0.0, -2.56, 23.49], [-2.21, -6.39, 23.49], [-2.21, -3.84, 25.84], [2.21, -3.84, 25.84], [-4.43, -5.13, 27.6], [0.0, -5.11, 27.61], [0.01, -2.55, 29.28], [-2.22, -6.39, 29.26], [-2.25, -3.68, 31.89], [2.2, -11.52, 7.56], [-0.03, -12.81, 9.56], [-2.18, -1.26, 9.56], [4.44, -10.22, 11.31], [-4.45, -2.57, 11.29], [2.21, -11.51, 13.03], [0.0, -15.34, 13.03], [4.43, -12.78, 15.38], [0.0, -12.78, 15.38], [2.21, -14.06, 17.73], [4.43, -10.23, 17.73], [6.64, -11.51, 19.43], [2.21, -11.51, 19.43], [4.43, -12.78, 21.13], [0.0, -12.78, 21.13], [4.43, -10.23, 23.49], [2.21, -14.06, 23.49], [2.21, -11.51, 25.84], [6.64, -11.51, 25.84], [-0.0, -12.8, 27.54], [-2.2, -1.28, 27.6], [4.44, -10.22, 29.25], [2.22, -14.06, 29.24], [0.04, -12.69, 31.58], [-1.19, -5.56, 56.37], [-2.89, -7.63, 55.22], [1.45, -5.14, 55.2], [-2.32, -3.61, 54.88], [-1.35, -1.48, 54.35], [-4.66, -3.38, 54.39], [-1.36, -5.27, 54.5], [-4.63, -7.28, 54.47], [2.91, -12.68, 54.09], [0.26, -3.08, 53.71], [-4.08, -5.57, 53.73], [-0.01, -15.28, 53.02], [-1.52, -4.99, 52.55], [-1.77, -1.87, 51.92], [-4.12, -3.19, 51.97], [-4.45, -7.6, 51.45], [-3.46, -5.4, 51.15], [-0.19, -3.55, 51.15], [-0.16, -15.01, 51.09], [3.14, -13.08, 51.08], [-5.83, -5.17, 50.77], [-1.89, -7.01, 50.24], [0.44, -5.74, 50.16], [-2.18, -3.83, 49.75], [-0.3, -14.77, 49.14], [-3.91, -5.83, 48.65], [0.41, -3.26, 48.74], [-3.36, -1.98, 48.13], [1.03, -5.51, 47.8], [-2.35, -7.44, 47.8], [-2.32, -3.6, 47.8], [-5.64, -5.52, 47.79], [-1.27, -5.21, 47.47], [-0.72, -1.36, 46.94], [-5.04, -3.93, 46.86], [-4.34, -7.77, 46.45], [-2.45, -3.36, 45.84], [0.58, -5.94, 45.35], [-1.74, -7.2, 45.44], [1.13, -2.08, 44.83], [-4.44, -3.69, 44.5], [-1.18, -1.79, 44.5], [-4.47, -7.54, 44.5], [-1.15, -5.62, 44.5], [-0.1, -14.9, 44.17], [-2.88, -5.3, 43.64], [-0.55, -4.03, 43.56], [-3.17, -2.12, 43.15], [-4.61, -7.3, 42.55], [-4.9, -4.12, 42.05], [-0.58, -1.55, 42.14], [-1.03, -6.02, 41.53], [0.05, -3.8, 41.2], [-3.33, -5.73, 41.2], [3.34, -13.39, 41.2], [0.02, -15.31, 41.2], [-2.26, -3.5, 40.87], [1.61, -5.4, 40.35], [-2.7, -7.97, 40.26], [-5.32, -6.06, 39.86], [3.2, -13.16, 39.25], [-0.39, -4.2, 38.78], [-2.75, -5.55, 38.8], [-6.4, -4.19, 38.19], [-2.11, -7.7, 37.89], [1.14, -5.83, 37.92], [-5.43, -5.87, 37.9], [-2.13, -3.91, 37.94], [-4.46, -7.55, 37.56], [-3.86, -3.61, 37.09], [-1.52, -2.26, 37.09], [-0.85, -6.14, 36.55], [-5.52, -5.68, 35.94], [-2.42, -8.19, 33.38], [1.9, -5.7, 33.59], [-1.96, -4.17, 34.73], [-0.93, -2.02, 34.74], [-4.35, -4.0, 34.75], [-0.92, -5.9, 34.56], [-4.32, -7.62, 33.35], [3.29, -13.37, 34.03], [0.42, -3.26, 33.35], [-3.88, -5.69, 33.2], [-0.96, -5.71, 32.58], [2.13, -11.31, 56.37], [0.44, -13.38, 55.22], [4.77, -10.89, 55.2], [1.0, -9.36, 54.88], [1.97, -7.23, 54.35], [-1.34, -9.14, 54.39], [1.96, -11.03, 54.5], [-1.31, -13.04, 54.47], [-0.41, -6.92, 54.09], [3.58, -8.83, 53.71], [-0.76, -11.32, 53.73], [-3.33, -9.53, 53.02], [1.8, -10.74, 52.55], [1.55, -7.62, 51.92], [-0.79, -8.94, 51.97], [-1.13, -13.35, 51.45], [-0.14, -11.15, 51.15], [3.13, -9.3, 51.15], [-3.49, -9.26, 51.09], [-0.18, -7.33, 51.08], [-2.51, -10.92, 50.77], [1.43, -12.76, 50.24], [3.76, -11.49, 50.16], [1.14, -9.58, 49.75], [-3.62, -9.01, 49.14], [-0.59, -11.59, 48.65], [3.73, -9.02, 48.74], [-0.04, -7.73, 48.13], [4.35, -11.26, 47.8], [0.97, -13.19, 47.8], [1.0, -9.35, 47.8], [-2.32, -11.27, 47.79], [2.05, -10.97, 47.47], [2.6, -7.11, 46.94], [-1.72, -9.68, 46.86], [-1.01, -13.52, 46.45], [0.87, -9.12, 45.84], [3.9, -11.69, 45.35], [1.58, -12.96, 45.44], [4.45, -7.84, 44.83], [-1.12, -9.44, 44.5], [2.14, -7.55, 44.5], [-1.15, -13.29, 44.5], [2.17, -11.37, 44.5], [-3.42, -9.15, 44.17], [0.44, -11.05, 43.64], [2.77, -9.78, 43.56], [0.15, -7.87, 43.15], [-1.28, -13.06, 42.55], [-1.57, -9.88, 42.05], [2.74, -7.31, 42.14], [2.29, -11.78, 41.53], [3.37, -9.55, 41.2], [-0.01, -11.49, 41.2], [0.02, -7.64, 41.2], [-3.3, -9.56, 41.2], [1.06, -9.26, 40.87], [4.93, -11.16, 40.35], [0.62, -13.72, 40.26], [-2.0, -11.81, 39.86], [-0.12, -7.41, 39.25], [2.91, -9.94, 38.73], [0.57, -11.28, 38.75], [-3.13, -9.87, 38.23], [1.21, -13.45, 37.86], [4.48, -11.58, 37.89], [-2.15, -11.55, 37.91], [1.18, -9.63, 37.89], [-1.18, -13.22, 37.54], [-0.57, -9.32, 37.05], [1.78, -7.97, 37.03], [2.54, -11.96, 36.41], [-2.32, -11.25, 35.96], [0.74, -13.91, 35.42], [5.05, -11.45, 35.4], [1.38, -10.04, 34.89], [2.38, -7.74, 34.66], [-1.11, -9.64, 34.71], [2.33, -11.69, 34.47], [5.58, -9.67, 34.66], [0.09, -7.66, 34.35], [3.83, -9.32, 33.78], [-0.53, -11.75, 33.87], [2.06, -11.43, 32.58]], "largest_force_eV_per_A": 0.06}, "notes_on_the_results": {"warnings": ["The slab of KErTe₂ carries a field, by which its levels are put 0.13 eV higher at the interface than in its middle. The values are less sure for that.", "KErTe₂'s bare levels, and so the dipole, are those of its partly filled plane, and may be far from a real surface's. So may the line-up, where the crystals hardly bond.", "In r²SCAN's narrower gaps the two crystals' bands overlap, so charge that passes between them may make the offsets too small.", "The joined cell has rearranged, moving an atom of K in KErTe₂ by 2.5 Å and an atom of F in AgAuF₄ by 2.1 Å, and another search could end elsewhere.", "Alone, the slab of KErTe₂ has rearranged, moving an atom of K by 2.7 Å, much as in the joined cell. Its bare levels are that slab's, and the work is measured against it."]}, "run_times": ["structure search with the learned potential PET-MAD and D3 (240 atoms): 1,315 s on 16 vCPUs (AMD EPYC).", "r²SCAN+rVV10 potentials and edges of a bulk crystal in our DFT code, 2 runs (4 to 12 atoms): 5 to 7 s each on 16 vCPUs (AMD EPYC).", "HSE06 band edges of a bulk crystal in our DFT code (4 atoms): 27 s on 16 vCPUs (AMD EPYC).", "HSE06 band edges of a bulk crystal in our DFT code (12 atoms): 8 s on 16 vCPUs (AMD EPYC).", "r²SCAN+rVV10 relaxation of a slab in our DFT code, 3 runs (72 to 240 atoms): 177 to 1,857 s each on 16 vCPUs (AMD EPYC).", "r²SCAN+rVV10 single point of a slab in our DFT code (240 atoms): 631 s on 60 vCPUs (Intel Xeon).", "r²SCAN+rVV10 single point of a slab in our DFT code, 2 runs (72 to 168 atoms): 88 to 306 s each on 16 vCPUs (Intel Xeon)."]}